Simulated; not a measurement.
{"material": "R-3m B(10-11) on Pna2₁ LiB₃O₅(210)", "family": "junctions of semiconductors and insulators", "design": {"substrate": "LiB3O5", "film": "B", "fit": 1}, "method": "One abrupt interface between two stoichiometric slabs in vacuum, at 0 K, with the film strained to the substrate. Indices are on the axes of each space group's standard setting. Each crystal was relaxed beforehand in r²SCAN+rVV10 in VASP. The learned potential PET-MAD ranked its faces and endings, and with D3 chose the arrangement, and but for magnetic metals and some other magnets set the film's thinning and inner displacements and each slab's far face, which DFT holds as they are. r²SCAN+rVV10 in our DFT code (PAW, 480 eV, dipole correction) relaxed up to 6 Å on each side of the interface, and the same atoms of each slab alone, for up to three pairs of endings. The values are those of the pair with the highest work of separation less the cost of its two cuts, which is the potential's less what the bare slabs gain in DFT. Band edges are those of the unstrained bulk crystals in HSE06, plus any spin–orbit shift from r²SCAN in VASP, lined up by the atoms' potentials in each slab's middle, and followed to the interface along any field there.", "check_against_measurements": {"summary": "The valence offsets were compared with published measurements on 103 pairs, whatever face was measured, and the conduction offsets on 40, many of them derived from measured gaps. They were 0.91 and 0.93 eV off (root mean square). Half of the valence offsets were within 0.38 eV, but 19 missed by over 1 eV, and the worst by 3.9 eV. Sorted afterwards, those with a face that is said to be made neutral by a partly filled plane, or with a warning of a field, did no better than predicting no change, and those with a gap of over 6 eV were about 1.2 eV off. The work and the dipole are unchecked. About a fifth of the library was added after this comparison: most of its magnets, ordered alloys and semimetals, every crystal of over 24 atoms, and those with Pr, Nd or a noble gas.", "properties": {"valence offset": {"bar": "missed, with a mean error in a change of 0.92 eV, against a bar of 0.35 and 1.76 for predicting no change", "least_change_taken_as_resolved": "0.95 eV"}, "conduction offset": {"bar": "missed, with a mean error in a change of 0.70 eV, against a bar of 0.35 and 1.42 for predicting no change", "least_change_taken_as_resolved": "0.95 eV"}}}, "known_limit": "Our DFT code often warns that a k-mesh, which is shifted off Γ, lacks the crystal's symmetry. For 107 bulk crystals with that warning, the HSE06 gaps were within 0.1 eV of VASP's. Its effect on the slabs is untested.", "warnings": ["Only those faces of LiB₃O₅ that have small cells were tried, so it may have one of lower energy.", "Nothing tests how far the two crystals would react in time, or whether this interface could be grown. Other faces, endings or oxygen contents can give very different values."], "caution": "Some of these results are doubtful; see the notes after them.", "substrate": {"formula": "LiB3O5", "space_group": "Pna2_1", "lattice_lengths_A": [8.302, 7.328, 5.168], "face": "(210)", "cells_in_the_ending": 1, "outer_planes_before_relaxing": "BO, LiO₂ at 0.4 Å, BO at 0.8 Å, LiBO₃ at 1.2 Å (the cut goes through a plane of LiB₂O₄, and leaves it partly filled, with BO)", "on_the_relaxed_bare_face": "each element's outermost atom lies at a depth of 0.0 Å for O, 0.5 Å for B and 0.8 Å for Li", "hse06_gap_eV": 8.42, "r2scan_rvv10_gap_without_spin_orbit_coupling_eV": 7.15, "spin_orbit_coupling_included": false, "bare_ionisation_energy_eV": 9.25, "bare_electron_affinity_eV": 0.83}, "film": {"formula": "B", "space_group": "R-3m", "lattice_lengths_A": [4.896, 4.896, 12.508], "face": "(10-11)", "cells_in_the_ending": 1, "outer_planes_before_relaxing": "B₂, B₂ at 0.6 Å, B₄ at 1.5 Å, B₂ at 2.4 Å", "note": "The lattice lengths are the unstrained crystal's, and the bare levels the strained film's.", "hse06_gap_eV": 2.05, "r2scan_rvv10_gap_without_spin_orbit_coupling_eV": 1.59, "spin_orbit_coupling_included": false, "bare_ionisation_energy_eV": 5.35, "bare_electron_affinity_eV": 3.3}, "fit": "4 cells of B(10-11) on 1 of LiB₃O₅(210), with [1-10-1] along [001], in 87.0 Å² and 372 atoms; the film is strained by +3.2% and −2.2% in the plane and +0.0% along its normal", "values": {"valence_offset_eV": 4.3, "conduction_offset_eV": -2.07, "work_of_separation_J_per_m2": 1.68, "shortest_distance_across_A": 1.42, "interface_dipole_eV": 0.4, "alignment": "straddling (type I), with the lower conduction edge in B and the higher valence edge in B"}, "standard_errors": {}, "definitions": {"valence_offset_eV": "The film's valence edge less the substrate's.", "conduction_offset_eV": "The film's conduction edge less the substrate's.", "work_of_separation_J_per_m2": "The energy to part the interface into two relaxed slabs, with the film still strained.", "shortest_distance_across_A": "The shortest distance between an atom of the substrate and one of the film.", "interface_dipole_eV": "How far joining raises the film's levels against the substrate's, from where a common vacuum level puts them."}, "search": ["the learned potential PET-MAD, with D3's dispersion, relaxed 32 placings, and has a work of separation of 1.67 J/m² for this one", "LiB₃O₅ ends, before relaxing and in one cell of its face, in BO, LiO₂ at 0.4 Å, BO at 0.8 Å, LiBO₃ at 1.2 Å (the cut goes through a plane of LiB₂O₄, and leaves it partly filled, with BO)", "B ends, before relaxing and in one cell of its face, in B₂, B₂ at 0.6 Å, B₄ at 1.5 Å, B₂ at 2.4 Å"], "other_endings": [], "bonding": "shortest distance across 1.42 Å (B–O, the film's atom first); contacts within 1.17 times their covalent radii and 0.7 Å of both atoms' shortest: B–O 4.6 per nm² at 1.42–1.55 Å, B–B 2.3 per nm² at 1.87–1.92 Å, B–Li 3.4 per nm² at 2.34–2.46 Å", "structure": {"cell_A": [[5.168, 0.0, 0.0], [0.0, 16.844, 0.0], [0.0, 0.0, 48.0]], "symbols": "O B O Li O O B Li O O O B B O O O B B B B O O O B B O O O Li B O O Li O B O O B O Li O O B Li O O O B B O O O B B B B O O O B B O O O Li B O O Li O B O O B O Li O O B Li O O O B B O O O B B B B O O O B B O O O Li B O O Li O B O O B O Li O O B Li O O O B B O O O B B B B O O O B B O O O Li B O O Li O B O O B O Li O O B Li O O O B B O O O B B B B O O O B B O O O Li B O O Li O B O B B B B B B B B B B B B B B B B B B B B B B B B B B B B B B B B B B B B B B B B B B B B B B B B B B B B B B B B B B B B B B B B B B B B B B B B B B B B B B B B B B B B B B B B B B B B B B B B B B B B B B B B B B B B B B B B B B B B B B B B B B B B B B B B B B B B B B B B B B B B B B B B B B B B B B B B B B B B B B B B B B B B B B B B B B B B B B B B B B B B B B B B B B B B B B B B", "substrate_atoms": 180, "positions_from_the_learned_potential_A": [[3.43, 4.44, 6.99], [3.02, 11.36, 7.46], [3.61, 12.52, 7.09], [0.55, 16.65, 8.19], [3.73, 10.16, 7.39], [4.2, 6.62, 7.71], [4.3, 5.19, 7.54], [2.21, 3.4, 7.83], [5.08, 1.69, 8.22], [0.19, 13.89, 7.96], [1.8, 11.37, 8.09], [4.99, 7.31, 8.53], [4.43, 12.94, 8.13], [0.33, 4.69, 8.2], [3.77, 16.63, 8.51], [2.14, 14.93, 8.58], [3.62, 9.38, 8.49], [3.92, 1.16, 8.56], [1.21, 5.45, 8.91], [1.2, 14.04, 8.9], [4.65, 8.6, 8.93], [1.01, 6.83, 9.07], [2.82, 1.94, 9.04], [1.69, 10.6, 9.23], [2.83, 15.93, 9.35], [4.31, 12.28, 9.33], [2.53, 9.47, 9.34], [2.23, 4.81, 9.49], [4.98, 3.14, 9.47], [1.88, 1.34, 9.88], [1.77, 16.82, 9.87], [1.19, 13.32, 10.08], [2.34, 7.73, 10.3], [0.89, 10.91, 10.26], [0.21, 12.28, 10.32], [3.56, 15.33, 10.51], [1.12, 2.1, 10.73], [2.86, 5.01, 10.77], [3.62, 6.31, 10.78], [5.09, 9.42, 11.0], [3.82, 3.92, 10.99], [4.45, 0.6, 11.18], [4.42, 16.1, 11.24], [2.53, 13.99, 11.47], [4.8, 12.43, 11.66], [0.16, 7.61, 11.71], [1.82, 5.12, 11.79], [0.32, 1.44, 11.78], [4.42, 6.55, 11.85], [0.16, 15.42, 12.07], [3.81, 10.3, 12.12], [2.23, 8.5, 12.15], [3.8, 3.24, 12.16], [3.8, 11.66, 12.16], [1.22, 16.13, 12.6], [1.22, 7.7, 12.61], [4.82, 2.44, 12.62], [1.22, 0.64, 12.65], [2.73, 12.38, 12.68], [1.83, 4.38, 12.91], [2.86, 9.54, 12.97], [4.39, 5.85, 13.0], [2.73, 3.32, 13.04], [2.23, 15.33, 13.05], [5.16, 13.82, 13.24], [1.83, 11.72, 13.52], [1.8, 10.37, 13.54], [1.22, 7.04, 13.79], [2.58, 1.51, 13.82], [1.03, 4.64, 13.98], [0.27, 5.92, 14.02], [3.61, 8.91, 14.08], [1.03, 12.5, 14.3], [2.86, 15.49, 14.36], [3.61, 16.77, 14.4], [5.16, 3.06, 14.56], [3.81, 14.37, 14.59], [4.39, 11.04, 14.84], [4.41, 9.69, 14.86], [2.58, 7.6, 15.14], [4.82, 6.09, 15.33], [0.14, 1.25, 15.34], [1.8, 15.56, 15.38], [0.27, 11.88, 15.41], [4.41, 0.19, 15.47], [0.14, 9.04, 15.7], [3.81, 3.93, 15.73], [2.23, 2.12, 15.76], [3.8, 13.71, 15.77], [3.8, 5.29, 15.77], [1.22, 9.75, 16.22], [1.22, 1.33, 16.22], [4.82, 12.91, 16.23], [1.22, 11.11, 16.26], [2.73, 6.0, 16.29], [1.83, 14.85, 16.52], [2.86, 3.16, 16.58], [4.39, 16.32, 16.61], [2.73, 13.79, 16.65], [2.23, 8.95, 16.67], [5.16, 7.44, 16.85], [1.83, 5.34, 17.14], [1.8, 4.0, 17.16], [1.22, 0.67, 17.4], [2.58, 11.98, 17.43], [1.03, 15.11, 17.6], [0.27, 16.39, 17.63], [3.61, 2.53, 17.69], [1.03, 6.13, 17.91], [2.86, 9.12, 17.98], [3.61, 10.39, 18.01], [5.16, 13.53, 18.17], [3.81, 7.99, 18.2], [4.39, 4.66, 18.45], [4.41, 3.32, 18.47], [2.58, 1.22, 18.75], [4.82, 16.55, 18.94], [0.14, 11.72, 18.95], [1.8, 9.18, 18.99], [0.27, 5.5, 19.02], [4.41, 10.66, 19.08], [0.14, 2.66, 19.31], [3.81, 14.4, 19.34], [2.23, 12.59, 19.37], [3.8, 7.33, 19.38], [3.8, 15.75, 19.39], [1.17, 3.39, 19.89], [1.22, 11.79, 19.81], [4.78, 6.5, 19.86], [1.19, 4.75, 19.89], [2.75, 16.48, 19.94], [1.82, 8.43, 20.09], [2.84, 13.66, 20.18], [4.35, 10.0, 20.28], [2.74, 7.39, 20.27], [2.19, 2.67, 20.43], [5.08, 1.0, 20.47], [1.85, 15.82, 20.78], [1.79, 14.48, 20.75], [1.28, 11.06, 20.96], [2.97, 5.31, 20.4], [1.0, 8.66, 21.15], [0.32, 9.97, 21.21], [3.59, 13.03, 21.31], [1.07, 16.61, 21.59], [2.82, 2.84, 21.73], [3.62, 4.13, 21.78], [5.06, 7.13, 21.74], [3.75, 1.73, 21.93], [4.4, 15.17, 21.97], [4.3, 13.84, 22.14], [3.04, 11.32, 21.71], [4.96, 10.1, 22.55], [0.08, 5.48, 22.88], [1.8, 2.96, 22.78], [0.24, 16.0, 22.62], [4.37, 4.39, 22.88], [4.9, 13.25, 23.24], [3.7, 8.09, 23.11], [2.16, 6.31, 23.56], [3.77, 1.01, 23.09], [3.9, 9.47, 23.07], [0.63, 14.0, 24.0], [1.03, 5.6, 23.86], [4.74, 0.16, 23.43], [1.07, 15.22, 23.59], [2.93, 10.33, 23.51], [1.88, 2.22, 23.89], [2.5, 7.63, 23.66], [4.31, 3.61, 23.99], [2.73, 1.16, 24.04], [0.94, 13.36, 25.14], [4.87, 11.9, 24.65], [1.89, 9.85, 24.29], [1.63, 8.5, 24.23], [0.84, 4.95, 25.1], [2.13, 16.3, 24.77], [1.08, 2.56, 24.99], [5.13, 3.63, 25.11], [1.24, 10.71, 25.07], [2.15, 13.96, 41.01], [3.53, 14.75, 40.96], [2.04, 15.7, 40.57], [1.06, 0.39, 40.57], [1.08, 14.39, 39.72], [2.04, 12.89, 39.71], [1.99, 1.68, 39.66], [3.63, 15.81, 39.64], [0.97, 0.46, 38.78], [2.07, 15.58, 38.78], [2.0, 13.88, 38.3], [3.55, 14.76, 38.21], [1.98, 16.69, 37.18], [3.55, 0.74, 37.09], [1.98, 1.52, 36.61], [3.47, 15.88, 36.6], [0.97, 0.29, 35.76], [1.91, 15.65, 35.76], [1.86, 12.85, 35.68], [0.92, 14.33, 35.67], [3.42, 15.83, 34.83], [1.93, 1.47, 34.83], [1.87, 16.62, 34.32], [3.43, 0.67, 34.23], [4.47, 15.23, 33.18], [0.86, 16.12, 33.09], [1.89, 12.7, 32.59], [0.79, 14.43, 32.59], [3.46, 15.68, 31.74], [1.82, 1.57, 31.74], [1.76, 15.61, 31.66], [0.82, 0.25, 31.66], [0.74, 14.37, 30.81], [1.84, 12.65, 30.82], [4.35, 15.16, 30.33], [0.75, 16.05, 30.23], [1.77, 13.76, 29.19], [3.34, 14.64, 29.13], [1.79, 15.42, 28.64], [3.25, 12.94, 28.62], [0.77, 14.2, 27.77], [1.68, 12.72, 27.76], [1.7, 1.5, 27.69], [3.31, 15.62, 27.69], [3.28, 12.82, 26.84], [1.71, 15.48, 26.86], [1.67, 13.72, 26.3], [3.17, 14.53, 26.41], [2.15, 5.54, 41.01], [3.53, 6.33, 40.96], [2.04, 7.28, 40.57], [1.06, 8.81, 40.57], [1.08, 5.97, 39.72], [2.04, 4.46, 39.71], [1.99, 10.11, 39.66], [3.63, 7.38, 39.64], [0.97, 8.89, 38.78], [2.07, 7.16, 38.78], [2.0, 5.46, 38.3], [3.55, 6.34, 38.21], [1.98, 8.27, 37.18], [3.55, 9.16, 37.09], [1.98, 9.95, 36.61], [3.47, 7.46, 36.6], [0.97, 8.71, 35.76], [1.91, 7.23, 35.76], [1.86, 4.43, 35.68], [0.92, 5.91, 35.67], [3.42, 7.41, 34.83], [1.93, 9.89, 34.83], [1.87, 8.2, 34.32], [3.43, 9.09, 34.23], [4.47, 6.81, 33.18], [0.86, 7.7, 33.09], [1.89, 4.28, 32.59], [0.79, 6.0, 32.59], [3.46, 7.25, 31.74], [1.82, 9.99, 31.74], [1.76, 7.18, 31.66], [0.82, 8.67, 31.66], [0.74, 5.95, 30.81], [1.84, 4.23, 30.82], [4.34, 6.73, 30.34], [0.75, 7.62, 30.23], [1.75, 5.33, 29.2], [3.32, 6.23, 29.14], [1.74, 7.0, 28.66], [3.25, 4.53, 28.61], [0.73, 5.8, 27.77], [1.69, 4.33, 27.73], [1.61, 9.91, 27.74], [3.23, 7.23, 27.72], [3.22, 4.56, 26.85], [1.63, 7.11, 26.88], [1.65, 5.37, 26.34], [3.12, 6.22, 26.38], [4.73, 9.75, 41.01], [0.95, 10.54, 40.96], [4.62, 11.49, 40.57], [3.65, 13.02, 40.57], [3.66, 10.18, 39.72], [4.62, 8.67, 39.71], [4.57, 14.32, 39.66], [1.04, 11.59, 39.64], [3.55, 13.1, 38.78], [4.65, 11.37, 38.78], [4.59, 9.67, 38.3], [0.97, 10.55, 38.21], [4.57, 12.48, 37.18], [0.97, 13.37, 37.09], [4.57, 14.16, 36.61], [0.89, 11.67, 36.6], [3.55, 12.92, 35.76], [4.49, 11.44, 35.76], [4.44, 8.64, 35.68], [3.5, 10.12, 35.67], [0.84, 11.62, 34.83], [4.52, 14.1, 34.83], [4.45, 12.41, 34.32], [0.85, 13.3, 34.23], [1.88, 11.02, 33.18], [3.45, 11.91, 33.09], [4.47, 8.49, 32.59], [3.38, 10.21, 32.59], [0.87, 11.47, 31.74], [4.4, 14.2, 31.74], [4.35, 11.4, 31.66], [3.41, 12.88, 31.66], [3.33, 10.16, 30.81], [4.43, 8.44, 30.82], [1.76, 10.95, 30.33], [3.33, 11.84, 30.23], [4.32, 9.56, 29.25], [0.71, 10.44, 29.13], [4.34, 11.22, 28.64], [0.63, 8.74, 28.67], [3.31, 9.98, 27.78], [4.25, 8.52, 27.81], [4.24, 14.12, 27.68], [0.69, 11.41, 27.72], [0.63, 8.61, 26.9], [4.21, 11.25, 26.87], [4.34, 9.54, 26.49], [0.65, 10.35, 26.32], [4.73, 1.33, 41.01], [0.95, 2.12, 40.96], [4.62, 3.07, 40.57], [3.65, 4.6, 40.57], [3.66, 1.76, 39.72], [4.62, 0.25, 39.71], [4.57, 5.9, 39.66], [1.04, 3.17, 39.64], [3.55, 4.68, 38.78], [4.65, 2.95, 38.78], [4.59, 1.25, 38.3], [0.97, 2.13, 38.21], [4.57, 4.06, 37.18], [0.97, 4.95, 37.09], [4.57, 5.73, 36.61], [0.89, 3.25, 36.6], [3.55, 4.5, 35.76], [4.49, 3.02, 35.76], [4.44, 0.22, 35.68], [3.5, 1.7, 35.67], [0.84, 3.2, 34.83], [4.52, 5.68, 34.83], [4.45, 3.99, 34.32], [0.85, 4.88, 34.23], [1.88, 2.6, 33.18], [3.45, 3.49, 33.09], [4.47, 0.07, 32.59], [3.38, 1.79, 32.59], [0.87, 3.04, 31.74], [4.4, 5.78, 31.74], [4.35, 2.97, 31.66], [3.41, 4.46, 31.66], [3.33, 1.74, 30.81], [4.43, 0.02, 30.82], [1.76, 2.52, 30.32], [3.33, 3.41, 30.22], [4.37, 1.16, 29.16], [0.76, 2.02, 29.08], [4.39, 2.83, 28.54], [0.7, 0.32, 28.6], [3.38, 1.59, 27.67], [4.3, 0.09, 27.73], [4.2, 5.75, 27.67], [0.78, 2.98, 27.69], [0.74, 0.17, 26.82], [4.41, 2.87, 26.7], [4.45, 1.12, 26.44], [0.77, 1.89, 26.29]], "relaxed_positions_A": [[3.43, 4.44, 6.99], [3.02, 11.36, 7.46], [3.61, 12.52, 7.09], [0.55, 16.65, 8.19], [3.73, 10.16, 7.39], [4.2, 6.62, 7.71], [4.3, 5.19, 7.54], [2.21, 3.4, 7.83], [5.08, 1.69, 8.22], [0.19, 13.89, 7.96], [1.8, 11.37, 8.09], [4.99, 7.31, 8.53], [4.43, 12.94, 8.13], [0.33, 4.69, 8.2], [3.77, 16.63, 8.51], [2.14, 14.93, 8.58], [3.62, 9.38, 8.49], [3.92, 1.16, 8.56], [1.21, 5.45, 8.91], [1.2, 14.04, 8.9], [4.65, 8.6, 8.93], [1.01, 6.83, 9.07], [2.82, 1.94, 9.04], [1.69, 10.6, 9.23], [2.83, 15.93, 9.35], [4.31, 12.28, 9.33], [2.53, 9.47, 9.34], [2.23, 4.81, 9.49], [4.98, 3.14, 9.47], [1.88, 1.34, 9.88], [1.77, 16.82, 9.87], [1.19, 13.32, 10.08], [2.34, 7.73, 10.3], [0.89, 10.91, 10.26], [0.21, 12.28, 10.32], [3.56, 15.33, 10.51], [1.12, 2.1, 10.73], [2.86, 5.01, 10.77], [3.62, 6.31, 10.78], [5.09, 9.42, 11.0], [3.82, 3.92, 10.99], [4.45, 0.6, 11.18], [4.42, 16.1, 11.24], [2.53, 13.99, 11.47], [4.8, 12.43, 11.66], [0.16, 7.61, 11.71], [1.82, 5.12, 11.79], [0.32, 1.44, 11.78], [4.42, 6.55, 11.85], [0.16, 15.42, 12.07], [3.81, 10.3, 12.12], [2.23, 8.5, 12.15], [3.8, 3.24, 12.16], [3.8, 11.66, 12.16], [1.22, 16.13, 12.6], [1.22, 7.7, 12.61], [4.82, 2.44, 12.62], [1.22, 0.64, 12.65], [2.73, 12.38, 12.68], [1.83, 4.38, 12.91], [2.86, 9.54, 12.97], [4.39, 5.85, 13.0], [2.73, 3.32, 13.04], [2.23, 15.33, 13.05], [5.16, 13.82, 13.24], [1.83, 11.72, 13.52], [1.8, 10.37, 13.54], [1.22, 7.04, 13.79], [2.58, 1.51, 13.82], [1.03, 4.64, 13.98], [0.27, 5.92, 14.02], [3.61, 8.91, 14.08], [1.03, 12.5, 14.3], [2.86, 15.49, 14.36], [3.61, 16.77, 14.4], [5.16, 3.06, 14.56], [3.81, 14.37, 14.59], [4.39, 11.04, 14.84], [4.41, 9.69, 14.86], [2.58, 7.6, 15.14], [4.82, 6.09, 15.33], [0.14, 1.25, 15.34], [1.8, 15.56, 15.38], [0.27, 11.88, 15.41], [4.41, 0.19, 15.47], [0.14, 9.04, 15.7], [3.81, 3.93, 15.73], [2.23, 2.12, 15.76], [3.8, 13.71, 15.77], [3.8, 5.29, 15.77], [1.22, 9.75, 16.22], [1.22, 1.33, 16.22], [4.82, 12.91, 16.23], [1.22, 11.11, 16.26], [2.73, 6.0, 16.29], [1.83, 14.85, 16.52], [2.86, 3.16, 16.58], [4.39, 16.32, 16.61], [2.73, 13.79, 16.65], [2.23, 8.95, 16.67], [5.16, 7.44, 16.85], [1.83, 5.34, 17.14], [1.8, 4.0, 17.16], [1.22, 0.67, 17.4], [2.58, 11.98, 17.43], [1.03, 15.11, 17.6], [0.27, 16.39, 17.63], [3.61, 2.53, 17.69], [1.03, 6.13, 17.91], [2.86, 9.12, 17.98], [3.61, 10.39, 18.01], [5.16, 13.53, 18.17], [3.81, 7.99, 18.2], [4.39, 4.66, 18.45], [4.41, 3.32, 18.47], [2.58, 1.22, 18.75], [4.82, 16.55, 18.94], [0.14, 11.72, 18.95], [1.8, 9.18, 18.99], [0.27, 5.5, 19.02], [4.41, 10.66, 19.08], [0.14, 2.66, 19.31], [3.81, 14.4, 19.34], [2.23, 12.59, 19.37], [3.8, 7.33, 19.38], [3.8, 15.75, 19.39], [1.19, 3.4, 19.86], [1.22, 11.78, 19.83], [4.82, 6.55, 19.83], [1.19, 4.75, 19.9], [2.74, 16.49, 19.91], [1.82, 8.43, 20.11], [2.83, 13.65, 20.19], [4.35, 10.0, 20.26], [2.74, 7.41, 20.28], [2.21, 2.65, 20.35], [5.09, 1.05, 20.5], [1.83, 15.83, 20.75], [1.77, 14.48, 20.73], [1.26, 11.07, 20.98], [2.41, 5.66, 21.18], [0.99, 8.67, 21.15], [0.31, 9.96, 21.24], [3.57, 13.03, 21.3], [1.05, 16.63, 21.53], [2.82, 2.87, 21.65], [3.58, 4.17, 21.7], [5.09, 7.21, 21.93], [3.75, 1.78, 21.86], [4.36, 15.19, 21.95], [4.3, 13.85, 22.11], [3.04, 11.26, 21.84], [4.96, 10.04, 22.56], [0.14, 5.41, 22.74], [1.75, 2.98, 22.67], [0.21, 16.03, 22.59], [4.36, 4.39, 22.78], [4.97, 13.26, 23.16], [4.01, 7.96, 23.47], [2.17, 6.29, 23.43], [3.74, 1.05, 23.02], [3.99, 9.3, 23.18], [0.64, 14.05, 23.96], [1.08, 5.59, 23.75], [4.72, 0.22, 23.35], [1.05, 15.28, 23.55], [2.94, 10.16, 23.49], [1.81, 2.23, 23.78], [2.9, 7.3, 24.36], [4.25, 3.66, 23.92], [2.66, 1.17, 23.92], [1.0, 13.39, 25.07], [5.01, 11.92, 24.54], [1.96, 9.66, 24.34], [1.9, 8.35, 24.54], [0.78, 5.0, 25.01], [2.33, 16.23, 24.67], [1.03, 2.58, 24.89], [5.08, 3.7, 25.04], [1.2, 10.61, 24.94], [2.09, 14.02, 40.97], [3.48, 14.81, 40.92], [1.99, 15.76, 40.53], [1.01, 0.45, 40.53], [1.02, 14.45, 39.68], [1.98, 12.94, 39.67], [1.93, 1.74, 39.62], [3.57, 15.86, 39.61], [0.91, 0.52, 38.74], [2.01, 15.64, 38.74], [1.95, 13.94, 38.26], [3.5, 14.82, 38.17], [1.93, 16.75, 37.15], [3.5, 0.8, 37.05], [1.93, 1.58, 36.57], [3.42, 15.94, 36.56], [0.91, 0.34, 35.72], [1.86, 15.71, 35.72], [1.8, 12.91, 35.64], [0.86, 14.39, 35.63], [3.37, 15.89, 34.79], [1.88, 1.53, 34.79], [1.82, 16.68, 34.29], [3.38, 0.72, 34.2], [4.41, 15.29, 33.14], [0.81, 16.18, 33.05], [1.84, 12.76, 32.55], [0.74, 14.48, 32.55], [3.4, 15.73, 31.7], [1.76, 1.62, 31.71], [1.71, 15.66, 31.62], [0.77, 0.3, 31.62], [0.69, 14.43, 30.77], [1.79, 12.71, 30.78], [4.3, 15.22, 30.28], [0.69, 16.1, 30.17], [1.74, 13.81, 29.13], [3.31, 14.69, 29.07], [1.76, 15.46, 28.59], [3.21, 13.01, 28.53], [0.75, 14.28, 27.69], [1.66, 12.79, 27.66], [1.66, 1.54, 27.61], [3.27, 15.69, 27.68], [3.24, 12.94, 26.75], [1.69, 15.54, 26.82], [1.71, 13.82, 26.24], [3.21, 14.71, 26.22], [2.09, 5.6, 40.97], [3.48, 6.39, 40.92], [1.99, 7.33, 40.53], [1.01, 8.87, 40.53], [1.02, 6.03, 39.68], [1.98, 4.52, 39.67], [1.93, 10.16, 39.62], [3.57, 7.44, 39.61], [0.91, 8.94, 38.74], [2.01, 7.21, 38.74], [1.95, 5.52, 38.26], [3.5, 6.4, 38.17], [1.93, 8.33, 37.15], [3.5, 9.22, 37.05], [1.93, 10.0, 36.57], [3.42, 7.51, 36.56], [0.91, 8.77, 35.72], [1.86, 7.29, 35.72], [1.8, 4.49, 35.64], [0.86, 5.97, 35.63], [3.37, 7.46, 34.79], [1.88, 9.95, 34.79], [1.82, 8.25, 34.29], [3.38, 9.15, 34.2], [4.41, 6.87, 33.14], [0.81, 7.76, 33.05], [1.84, 4.34, 32.55], [0.74, 6.06, 32.55], [3.4, 7.31, 31.7], [1.76, 10.04, 31.71], [1.71, 7.24, 31.62], [0.77, 8.72, 31.62], [0.69, 6.01, 30.77], [1.79, 4.28, 30.78], [4.29, 6.79, 30.27], [0.69, 7.67, 30.18], [1.74, 5.36, 29.11], [3.3, 6.27, 29.02], [1.71, 7.02, 28.59], [3.22, 4.6, 28.45], [0.7, 5.86, 27.68], [1.66, 4.39, 27.6], [1.55, 9.95, 27.68], [3.17, 7.29, 27.6], [3.17, 4.68, 26.69], [1.55, 7.17, 26.85], [1.61, 5.47, 26.23], [3.06, 6.46, 26.02], [4.68, 9.81, 40.97], [0.89, 10.6, 40.92], [4.57, 11.55, 40.53], [3.6, 13.08, 40.53], [3.61, 10.24, 39.68], [4.57, 8.73, 39.67], [4.52, 14.37, 39.62], [0.99, 11.65, 39.61], [3.5, 13.15, 38.74], [4.6, 11.43, 38.74], [4.53, 9.73, 38.26], [0.92, 10.61, 38.17], [4.51, 12.54, 37.15], [0.92, 13.43, 37.05], [4.51, 14.21, 36.57], [0.83, 11.73, 36.56], [3.5, 12.98, 35.72], [4.44, 11.5, 35.72], [4.39, 8.7, 35.64], [3.45, 10.18, 35.63], [0.79, 11.67, 34.79], [4.47, 14.16, 34.79], [4.4, 12.46, 34.29], [0.79, 13.36, 34.2], [1.83, 11.08, 33.14], [3.39, 11.97, 33.05], [4.42, 8.55, 32.55], [3.33, 10.27, 32.55], [0.82, 11.52, 31.7], [4.35, 14.26, 31.71], [4.29, 11.45, 31.62], [3.35, 12.94, 31.62], [3.28, 10.22, 30.77], [4.37, 8.49, 30.78], [1.7, 11.02, 30.28], [3.26, 11.89, 30.19], [4.27, 9.66, 29.2], [0.67, 10.52, 29.06], [4.28, 11.31, 28.57], [0.56, 8.81, 28.64], [3.26, 10.08, 27.74], [4.17, 8.59, 27.78], [4.2, 14.21, 27.61], [0.65, 11.47, 27.62], [0.58, 8.64, 26.88], [4.18, 11.34, 26.78], [4.33, 9.62, 26.51], [0.63, 10.37, 26.22], [4.68, 1.39, 40.97], [0.89, 2.18, 40.92], [4.57, 3.12, 40.53], [3.6, 4.66, 40.53], [3.61, 1.82, 39.68], [4.57, 0.31, 39.67], [4.52, 5.95, 39.62], [0.99, 3.23, 39.61], [3.5, 4.73, 38.74], [4.6, 3.0, 38.74], [4.53, 1.31, 38.26], [0.92, 2.18, 38.17], [4.51, 4.12, 37.15], [0.92, 5.01, 37.05], [4.51, 5.79, 36.57], [0.83, 3.3, 36.56], [3.5, 4.55, 35.72], [4.44, 3.08, 35.72], [4.39, 0.27, 35.64], [3.45, 1.76, 35.63], [0.79, 3.25, 34.79], [4.47, 5.74, 34.79], [4.4, 4.04, 34.29], [0.79, 4.94, 34.2], [1.83, 2.66, 33.14], [3.39, 3.55, 33.05], [4.42, 0.13, 32.55], [3.33, 1.85, 32.55], [0.82, 3.1, 31.7], [4.35, 5.83, 31.71], [4.29, 3.03, 31.62], [3.35, 4.51, 31.62], [3.28, 1.8, 30.77], [4.37, 0.07, 30.78], [1.72, 2.6, 30.27], [3.27, 3.47, 30.18], [4.34, 1.26, 29.1], [0.74, 2.1, 29.02], [4.35, 2.91, 28.44], [0.65, 0.39, 28.57], [3.36, 1.64, 27.58], [4.27, 0.15, 27.71], [4.16, 5.83, 27.53], [0.73, 3.04, 27.58], [0.7, 0.21, 26.78], [4.38, 2.87, 26.62], [4.39, 1.07, 26.31], [0.69, 1.91, 26.19]], "largest_force_eV_per_A": 0.138}, "notes_on_the_results": {"warnings": ["LiB₃O₅'s bare levels, and so the dipole, are those of its partly filled plane, and may be far from a real surface's. So may the line-up, where the crystals hardly bond.", "Alone, the slab of B has states deep in its gap, as a face that isn't fully reconstructed does. Its bare levels, the dipole and the work may therefore be far from a real surface's, and so may the line-up where the crystals hardly bond.", "The joined cell has next to no gap in r²SCAN, so the offsets depend on how the states there are filled.", "The joined cell has rearranged, moving an atom of O in LiB₃O₅ by 1.7 Å, and another search could end elsewhere.", "Alone, the slab of LiB₃O₅ has rearranged, moving an atom of Li by 1.3 Å. Its bare levels are that slab's, and the work is measured against it."]}, "run_times": ["structure search with the learned potential PET-MAD and D3 (372 atoms): 2,372 s on 16 vCPUs (AMD EPYC).", "r²SCAN+rVV10 potentials and edges of a bulk crystal in our DFT code, 2 runs (12 to 36 atoms): 4 to 8 s each on 16 vCPUs (AMD EPYC).", "HSE06 band edges of a bulk crystal in our DFT code (36 atoms): 11 s on 60 vCPUs (AMD EPYC).", "HSE06 band edges of a bulk crystal in our DFT code (12 atoms): 7 s on 16 vCPUs (Intel Xeon).", "r²SCAN+rVV10 relaxation of a slab in our DFT code, 3 runs (180 to 372 atoms): 156 to 3,688 s each on 16 vCPUs (Intel Xeon).", "r²SCAN+rVV10 single point of a slab in our DFT code, 3 runs (180 to 372 atoms): 63 to 282 s each on 16 vCPUs (Intel Xeon)."]}